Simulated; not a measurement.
{"series": "Ordered monolayers: R = 11-aminoundecyl; bare W(110); 3.54 molecules per nm²", "what_changes": "the head", "about": "These values are gathered from the members' own records, and the series may have further members that aren't given here. A pair of members is compared in the methods that have both. The methods disagree on it if two put it in opposite orders, each by more than any stated margin, and it's otherwise too close to tell if one is within that margin. Signs are counted likewise. A percentage is null where the mean size is within the margin. Agreement between methods doesn't show that they're right.", "quantities": [{"quantity": "the energy of the equation, per molecule, in eV", "methods_and_checks": ["Plane-wave PAW DFT in VASP 6.6.1, at 0 K with no vibrations. rev-vdW-DF2 relaxed the structures, and r²SCAN+rVV10, optB88-vdW and BEEF-vdW are single points on those. These calculations missed our marks against measured monolayers, as their changes of work function are off by 69 to 87%, mostly too negative, and their energies are unchecked. A second, harder search of 55 random layers found a packing over 0.1 eV lower for 3 of them, by up to 0.3 eV (16%). It moved their changes of work function, which depend strongly on the packing, by about 0.14 eV (12%) on average, and by up to 1.6 eV."], "members": [{"member": "R–COOH → RCOO* + ½ H₂", "note": "A carboxylate has bent over, and binds through its carbon too, with two single C–O bonds. Its dipole is unlike the upright form's.", "rev-vdW-DF2": -3.22, "r²SCAN+rVV10": -3.34, "optB88-vdW": -3.61, "BEEF-vdW": -2.47}, {"member": "R–PO(OH)₂ → RPO₃H* + ½ H₂", "rev-vdW-DF2": -3.62, "r²SCAN+rVV10": -3.83, "optB88-vdW": -4.11, "BEEF-vdW": -2.99}, {"member": "R–SH → RS* + ½ H₂", "rev-vdW-DF2": -3.39, "r²SCAN+rVV10": -3.55, "optB88-vdW": -3.67, "BEEF-vdW": -2.95}], "agreement": {"margin": 0.1, "all methods": {"on_each_member's_sign": {"agree": 3, "disagree": 0}, "on_each_pair's_order": {"agree": 1, "disagree": 0, "too_close_to_tell": 2}}, "r²SCAN+rVV10 against rev-vdW-DF2": {"on_each_member's_sign": {"agree": 3, "disagree": 0}, "on_each_pair's_order": {"agree": 3, "disagree": 0}, "mean_difference": -0.163, "mean_absolute_difference_as_percent_of_the_mean_size": 4.8, "mean_absolute_difference_in_changes_between_members_as_percent_of_their_mean_size": 22.5}, "optB88-vdW against rev-vdW-DF2": {"on_each_member's_sign": {"agree": 3, "disagree": 0}, "on_each_pair's_order": {"agree": 2, "disagree": 0, "too_close_to_tell": 1}, "mean_difference": -0.387, "mean_absolute_difference_as_percent_of_the_mean_size": 11.3, "mean_absolute_difference_in_changes_between_members_as_percent_of_their_mean_size": 52.5}, "BEEF-vdW against rev-vdW-DF2": {"on_each_member's_sign": {"agree": 3, "disagree": 0}, "on_each_pair's_order": {"agree": 2, "disagree": 0, "too_close_to_tell": 1}, "mean_difference": 0.607, "mean_absolute_difference_as_percent_of_the_mean_size": 17.8, "mean_absolute_difference_in_changes_between_members_as_percent_of_their_mean_size": 77.5}}}, {"quantity": "the change of work function, in eV", "methods_and_checks": ["Plane-wave PAW DFT in VASP 6.6.1, at 0 K with no vibrations. rev-vdW-DF2 relaxed the structures, and r²SCAN+rVV10, optB88-vdW and BEEF-vdW are single points on those. These calculations missed our marks against measured monolayers, as their changes of work function are off by 69 to 87%, mostly too negative, and their energies are unchecked. A second, harder search of 55 random layers found a packing over 0.1 eV lower for 3 of them, by up to 0.3 eV (16%). It moved their changes of work function, which depend strongly on the packing, by about 0.14 eV (12%) on average, and by up to 1.6 eV."], "members": [{"member": "R–COOH → RCOO* + ½ H₂", "note": "A carboxylate has bent over, and binds through its carbon too, with two single C–O bonds. Its dipole is unlike the upright form's.", "rev-vdW-DF2": -2.01, "r²SCAN+rVV10": -2.15, "optB88-vdW": -1.94, "BEEF-vdW": -1.87}, {"member": "R–PO(OH)₂ → RPO₃H* + ½ H₂", "rev-vdW-DF2": -2.66, "r²SCAN+rVV10": -2.8, "optB88-vdW": -2.62, "BEEF-vdW": -2.57}, {"member": "R–SH → RS* + ½ H₂", "rev-vdW-DF2": -2.53, "r²SCAN+rVV10": -2.66, "optB88-vdW": -2.49, "BEEF-vdW": -2.42}], "agreement": {"margin": 0.3, "all methods": {"on_each_member's_sign": {"agree": 3, "disagree": 0}, "on_each_pair's_order": {"agree": 2, "disagree": 0, "too_close_to_tell": 1}}, "r²SCAN+rVV10 against rev-vdW-DF2": {"on_each_member's_sign": {"agree": 3, "disagree": 0}, "on_each_pair's_order": {"agree": 2, "disagree": 0, "too_close_to_tell": 1}, "mean_difference": -0.137, "mean_absolute_difference_as_percent_of_the_mean_size": 5.7, "mean_absolute_difference_in_changes_between_members_as_percent_of_their_mean_size": 1.5}, "optB88-vdW against rev-vdW-DF2": {"on_each_member's_sign": {"agree": 3, "disagree": 0}, "on_each_pair's_order": {"agree": 2, "disagree": 0, "too_close_to_tell": 1}, "mean_difference": 0.05, "mean_absolute_difference_as_percent_of_the_mean_size": 2.1, "mean_absolute_difference_in_changes_between_members_as_percent_of_their_mean_size": 4.6}, "BEEF-vdW against rev-vdW-DF2": {"on_each_member's_sign": {"agree": 3, "disagree": 0}, "on_each_pair's_order": {"agree": 2, "disagree": 0, "too_close_to_tell": 1}, "mean_difference": 0.113, "mean_absolute_difference_as_percent_of_the_mean_size": 4.7, "mean_absolute_difference_in_changes_between_members_as_percent_of_their_mean_size": 7.7}}}]}